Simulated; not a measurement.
{"formula": "NiHf2S4", "space_group": "Cm", "property": "Seebeck coefficient against doping and temperature", "of": {"carriers": "holes"}, "method": {"name": "Boltzmann equation at a constant relaxation time, on HSE06's bands with spin–orbit coupling", "program": "The DFT code and BoltzTraP2 26.3.1", "known_error": "In our tests on 16 doped crystals with gaps under 1 eV in r²SCAN, it missed 66 measured coefficients by 20 μV/K in the median, and nine in ten by under 70. Our tests had bands that were fitted to HSE06's levels at fewer k-points."}, "notes": ["Each mass is that of one parabolic band with as many holes and the same conductivity or Seebeck coefficient. Those are of the holes alone, and count the undoped crystal's own among them.", "The values without an axis are for grains of all orientations side by side. In so low a symmetry the axes are the conductivity's principal ones, which are found anew at each doping and temperature.", "While one sign of carrier conducts, the coefficient depends on how the relaxation time changes with energy, and not on its length. The second set of values has scattering in proportion to the density of states, which in doped crystals missed measurements by more, nearly always falling short, and sometimes had the wrong sign.", "Doping only moves the Fermi level in the static crystal's bands, which is crude at 10²¹ per cm³. Phonon drag and polarons are left out, and whether the crystal can be so doped or so heated isn't calculated."], "caution": "Some of these results are doubtful; see the notes after them.", "values": {"net_doping_per_cm3": [1e+18, 1e+19, 1e+20, 1e+21], "seebeck_coefficient_microvolt_per_K": {"300 K": [475, 283, 129, 50], "600 K": [600, 404, 223, 97], "900 K": [245, 467, 290, 136]}, "seebeck_coefficient_with_scattering_by_density_of_states_microvolt_per_K": {"300 K": [395, 205, 66, 16], "600 K": [507, 312, 137, 35], "900 K": [359, 375, 194, 59]}, "seebeck_coefficient_by_axis_microvolt_per_K": {"best conducting": {"300 K": [468, 276, 120, 43], "600 K": [586, 390, 210, 85], "900 K": [265, 456, 274, 119]}, "second": {"300 K": [500, 305, 133, 61], "600 K": [602, 407, 218, 117], "900 K": [250, 453, 324, 161]}, "third": {"300 K": [462, 274, 144, 47], "600 K": [623, 429, 252, 90], "900 K": [212, 499, 279, 127]}}, "conductivity_over_relaxation_time_1e18_per_ohm_m_s": {"300 K": [0.037, 0.37, 3.3, 26], "600 K": [0.032, 0.31, 3.0, 25], "900 K": [0.06, 0.28, 2.7, 24]}, "conductivity_over_relaxation_time_by_axis_1e18_per_ohm_m_s": {"best conducting": {"300 K": [0.057, 0.56, 4.8, 32], "600 K": [0.044, 0.44, 4.1, 30], "900 K": [0.071, 0.37, 3.5, 28]}, "second": {"300 K": [0.029, 0.3, 2.9, 25], "600 K": [0.028, 0.28, 2.7, 25], "900 K": [0.056, 0.25, 2.4, 25]}, "third": {"300 K": [0.026, 0.25, 2.1, 20], "600 K": [0.023, 0.23, 2.3, 20], "900 K": [0.053, 0.24, 2.4, 19]}}, "undoped_seebeck_coefficient_microvolt_per_K": {"600 K": -64, "900 K": -61}, "undoped_seebeck_coefficient_with_scattering_by_density_of_states_microvolt_per_K": {"600 K": 369, "900 K": 175}, "undoped_seebeck_coefficient_by_axis_microvolt_per_K": {"best conducting": {"600 K": -103, "900 K": -150}, "second": {"600 K": 102, "900 K": -115}, "third": {"600 K": -180, "900 K": 121}}, "undoped_conductivity_over_relaxation_time_1e18_per_ohm_m_s": {"600 K": 0.0017, "900 K": 0.054}, "undoped_conductivity_over_relaxation_time_by_axis_1e18_per_ohm_m_s": {"best conducting": {"600 K": 0.0022, "900 K": 0.065}, "second": {"600 K": 0.0015, "900 K": 0.049}, "third": {"600 K": 0.0014, "900 K": 0.047}}, "undoped_carriers_of_each_sign_per_cm3": {"600 K": 2.6e+16, "900 K": 9e+17}, "fermi_level_below_the_valence_band_top_eV": {"300 K": [-0.07, -0.01, 0.08, 0.27], "600 K": [-0.22, -0.1, 0.04, 0.26], "900 K": [-0.36, -0.21, -0.02, 0.23]}, "conductivity_mass_in_electron_masses": {"300 K": [0.75, 0.77, 0.86, 1.1], "600 K": [0.89, 0.9, 0.94, 1.1], "900 K": [1.0, 1.0, 1.0, 1.2]}, "seebeck_mass_in_electron_masses": {"300 K": [0.86, 0.89, 1.1, 1.7], "600 K": [1.1, 1.2, 1.3, 1.7], "900 K": [1.4, 1.4, 1.5, 1.8]}, "highest_power_factor_over_relaxation_time_1e10_W_per_m_K2_s": {"300 K": 6.3, "600 K": 23, "900 K": 44}, "doping_at_that_power_factor_per_cm3": {"300 K": 1e+21, "600 K": 1e+21, "900 K": 1e+21}, "seebeck_coefficient_at_that_power_factor_microvolt_per_K": {"300 K": 50, "600 K": 97, "900 K": 136}, "with_a_coefficient_of_at_least_100_microvolt_per_K": {"highest_power_factor_over_relaxation_time_1e10_W_per_m_K2_s": {"300 K": 5.8, "600 K": 23}, "doping_at_that_power_factor_per_cm3": {"300 K": 2e+20, "600 K": 9e+20}, "seebeck_coefficient_at_that_power_factor_microvolt_per_K": {"300 K": 101, "600 K": 101}}, "gap_of_these_bands_eV": 0.88}, "structure": {"cell": {"a": 13.202, "b": 3.657, "c": 6.251, "beta": 118.33}, "sites": [["Ni", "2a", 0, 0, 0], ["Hf", "2a", 0.1776, 0, 0.5025], ["Hf", "2a", 0.6718, 0, 0.0093], ["S", "2a", 0.0508, 0, 0.7089], ["S", "2a", 0.3012, 0, 0.2972], ["S", "2a", 0.5464, 0, 0.2173], ["S", "2a", 0.8017, 0, 0.798]], "relaxed_in": "r²SCAN", "starting_structure": "a guess, made by putting other elements into another crystal's structure, and relaxing or resizing it with learned potentials"}, "ground_state": {"method": "r²SCAN", "program": "dft", "energy_above_hull_meV_per_atom": 13, "magnetic_order": "none"}, "notes_on_the_results": {"notes": ["HSE06's levels were calculated at every k-point. A rough fit to them, from r²SCAN's bands, served only to choose the first of those k-points.", "The bands have a gap of 0.88 eV, against a gap of 0.29 eV in r²SCAN with spin–orbit coupling. HSE06 was made self-consistent on a thin k-mesh, which can widen a narrow gap by about 0.05 eV.", "Within 0.3 eV of their top, the valence bands have maxima at Γ (one valley) and at Γ (one valley, 0.12 eV lower).", "The sums count the calculated bands' states within 1.2 eV of the band edges, with BoltzTraP2's limit on the Fermi function's argument (fd._FD_XMAX) set to 60. For the second set, our script finds the mean squared velocity at each energy in bins of 0.005 meV, on up to eight randomly shifted k-meshes.", "BoltzTraP2 interpolated the bands from 587 k-points that symmetry leaves distinct, and misses further points near the edges by about 1 meV. As a check, the sums were repeated with those further points in the interpolation, with other random shifts. That changes the given tables of Seebeck coefficients and conductivities by 1% or less, with a coefficient's size taken as at least 86 μV/K and at most 500.", "The undoped crystal's own electrons and holes change the coefficient by 10 μV/K or more up to 10¹⁹ per cm³ at 900 K, and the second set's often at heavier doping and lower temperature too. Those values hang on the gap, and on giving electrons and holes the same relaxation time.", "The undoped values hang on the gap, and the coefficient above all on the assumption that electrons and holes have the same relaxation time. At 600 and 900 K the two sets disagree even in its sign, so the bands alone don't settle it. At 600 K they hold only for a perfect crystal, since a real one's defects can outnumber so few carriers. At 300 K so few carriers cross the gap that they aren't given.", "The highest power factor is sought among the dopings of 10¹⁷ to 10²¹ per cm³ that give the coefficient the carriers' own sign, and leave the Fermi level within 0.5 eV of the gap. At 300, 600 and 900 K it is still rising at one of those limits. At 300 and 600 K its coefficient is under 100 μV/K in size, so the carriers' own conduction of heat would leave a poor thermoelectric.", "The remaining notes are on the crystal's structure and ground state.", "In r²SCAN, a gap as narrow as this crystal's is often half the real one, or less."]}, "run_times": {"this_property": ["r²SCAN+SOC single point with band energies, 8 runs (7 atoms, 135 k-points): from 11 s (bands at 17 k-points) to 27 s (bands at 123 k-points) on 16 vCPUs (AMD EPYC), summing to 2.6 min.", "Gaussian-process model of a hybrid's correction to the bands, 4 runs: 2 to 3 s each on 4 vCPUs (AMD EPYC), summing to 9 s.", "HSE06+SOC single point with band energies, 3 runs (7 atoms, 36 k-points, light settings): from 76 s to 88 s (both of those: bands at 15 k-points) on 16 vCPUs (AMD EPYC), summing to 4.2 min.", "HSE06+SOC single point with band energies, 6 runs (7 atoms, 36 k-points, light settings): from 91 s (bands at 5 k-points) to 20 min (bands at 157 k-points) on 16 vCPUs (Intel Xeon), summing to 66 min.", "BoltzTraP2, band interpolation and Boltzmann transport, 2 runs (7 atoms, 12 bands): 22 s (587 irreducible k-points) and 24 s (623 irreducible k-points) on 4 vCPUs (AMD EPYC).", "BoltzTraP2, band interpolation and search for valleys (7 atoms, 12 bands, 587 irreducible k-points): 7 s on 4 vCPUs (AMD EPYC).", "Together these used 20 vCPU-hours."]}}